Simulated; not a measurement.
{"formula": "Zr3Mn2Ag", "space_group": "P4/mmm", "property": "Bader charges", "method": {"name": "r²SCAN, with Bader's analysis of the density", "program": "our DFT code", "known_error": "In our tests on over 100 crystals, our DFT code's and VASP's mean charges of an element differed by 0.01 e in the median, and by about 0.3 e at most, in perchlorates, where our DFT code's match a calculation with all the electrons."}, "notes": ["Sites are numbered by element in the order of the structure's list, and are given only where an element's atoms differ by 0.05 e or more.", "A Bader charge is not an oxidation state: in a salt it's usually smaller, and in an alloy it also counts how the atoms share the space.", "Our own script averages the atoms' charges, and gives any maximum of the density on a bond between two like atoms of a non-metal or metalloid to those atoms.", "Electrons between the atoms, as in an electride, count as an atom's unless the density has a maximum there.", "The remaining notes are on the crystal's structure and ground state.", "r²SCAN can give a metal moments that are too large, or that the real one lacks, and can choose the wrong order.", "r²SCAN's large moments on Mn made several metals' volumes over 5% too large in our tests."], "caution": "The crystal's structure or ground state is in some doubt; see the notes after the results.", "values": {"mean_charges_e": {"Zr": 0.9, "Mn": -0.81, "Ag": -1.08}, "charges_of_unlike_sites_e": {"Zr1": 0.81, "Zr2": 0.95}, "mean_basin_volumes_Å3": {"Zr": 17.6, "Mn": 19.9, "Ag": 23.4}}, "structure": {"cell": {"a": 3.11, "c": 11.988}, "sites": [["Zr", "1a", 0, 0, 0], ["Zr", "2g", 0, 0, 0.3234], ["Mn", "2h", 0.5, 0.5, 0.1652], ["Ag", "1d", 0.5, 0.5, 0.5]], "relaxed_in": "r²SCAN", "starting_structure": "a guess, made by putting other elements into a known structure and scaling its cell"}, "ground_state": {"method": "r²SCAN", "program": "our DFT code", "energy_above_hull_meV_per_atom": 91, "magnetic_order": "ferrimagnetic", "kind_of_order_is_decided_in_this_method": false}, "notes_on_the_results": {"notes": ["The remaining notes are on the crystal's structure and ground state.", "The crystal's relaxation moved far from the starting structure.", "The magnetic order is undecided, since the lowest states are too close to rank with confidence."]}, "run_times": {"this_property": ["Our DFT code, r²SCAN single point with Bader charges (6 atoms, 784 k-points, spin-polarised): 83 s on 4 vCPUs (AMD EPYC)."]}}